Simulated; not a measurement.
{"formula": "Sc2WO6", "space_group": "P321", "property": "band gap", "method": {"name": "HSE06, without phonons or spin–orbit coupling, but for the values that name the coupling", "program": "dft"}, "notes": ["HSE06's band edges were sought on its k-mesh, at points where the ground state's bands lie at or near their edges, and where its own levels pointed to a narrower gap. So a place that symmetry doesn't fix is usually taken from those bands, and is only rough.", "The change that spin–orbit coupling makes to the gap is from HSE06 made self-consistent with it.", "Coordinates of k are in the reciprocal axes of the conventional cell."], "structure": {"cell": {"a": 8.737, "c": 4.773}, "sites": [["Sc", "3e", 0.3665, 0, 0], ["Sc", "3f", 0.7027, 0, 0.5], ["W", "1a", 0, 0, 0], ["W", "2d", "1/3", "2/3", 0.4995], ["O", "6g", 0.0891, 0.2094, 0.2226], ["O", "6g", 0.1245, 0.5805, 0.2746], ["O", "6g", 0.2229, 0.4568, 0.7248]], "relaxed_in": "r²SCAN", "starting_structure": "a guess, made by putting other elements into another crystal's structure, and relaxing or resizing it with learned potentials"}, "values": {"band_gap_eV": 4.55, "gap_type": "indirect", "valence_top_at": "near k = (0.02, 0, 0.48)", "conduction_bottom_at": "Γ", "least_direct_gap_eV": 4.67, "least_direct_gap_at": "Γ", "band_gap_with_spin_orbit_eV": 4.5, "least_direct_gap_with_spin_orbit_eV": 4.62}, "ground_state": {"method": "r²SCAN", "program": "dft", "energy_above_hull_meV_per_atom": 0, "band_gap_eV": 3.49, "band_gap_with_spin_orbit_eV": 3.44, "magnetic_order": "none"}, "notes_on_the_results": {"on_the_method": {"known_error": "In our tests on 35 oxides of early transition metals to which it gave over 4 eV, HSE06's gap was always wider than the measured one, mostly an edge of absorption, by 1.0 eV on average."}}, "run_times": {"this_property": ["HSE06 single point with band energies, 2 runs (27 atoms): 35 s (16 k-points, bands at 1 k-point) and 48 s (36 k-points, bands at 2 k-points) on 16 vCPUs (AMD EPYC).", "HSE06+SOC single point with band energies (27 atoms, 16 k-points, bands at 1 k-point): 2.6 min on 32 vCPUs (AMD EPYC).", "Together these used 1.7 vCPU-hours."]}}